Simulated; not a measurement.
{"property": "energy of slip along a plane", "host": "CuZn", "host_structure": "B2", "slip": "slip by 1/2[1 -1 1] on (1 1 0)", "series": ["The slip by 1/2[1 -1 1] on (1 1 0) in B2 crystals", "Slip in B2 CuZn"], "definition": "It's the generalised stacking-fault energy: the excess over the perfect crystal, for each unit of area, as the crystal above a plane slips on that below. Its highest value is the unstable fault energy, and isn't a dislocation's Peierls barrier. On the straight path the atoms and the cell relax only along the normal. No atom relaxes along the vector, and the plane keeps its smallest cell, so a lower route may exist.", "method": "r²SCAN, with plane waves and PAW, in a leaning periodic cell of 22 atoms with no vacuum, and one slip plane in its 23 Å. The learned potential PET-MAD mapped 99 shifts, up to 0.9 Å to either side of the straight path. It found no route over 4% lower, and r²SCAN's top fell by under 2% when it was shaken and freed sideways. The plane waves faded out smoothly about a cutoff of 450 eV, with Gaussian smearing of 0.2 eV, and energies are taken to zero width. It was relaxed on 19×14×3 k-points, and its energy is on 28×20×4. The DFT code's search for lower electronic states ran on each final structure, on the coarser mesh, and included magnetic ones. PBEsol, RPBE and LDA repeated the highest points and the end as single points on r²SCAN's structures, at 360, 360 and 360 eV. The structures were scaled by 0.997 for PBEsol, 1.028 for RPBE and 0.983 for LDA, which brings the pure host to that functional's own volume. There is no spin–orbit coupling, and no vibration or temperature. Neighbours are listed out to 3.08 Å, or to 1.22 times the nearest one's distance if that is more.", "known_errors": "The energy of slip hasn't been checked against measurements. Cells half as long again moved six curves' tops by 0.3% on average. A search on a wider grid, with about four times the points, found no lower unbroken path for any of 20 curves drawn at random.", "geometry_r2SCAN": {"vector_in_the_printed_cells_ang": [-1.459, -2.064, 0.0], "its_length_ang": 2.528, "gap_between_the_atomic_planes_ang": 2.064}, "straight_path": {"highest_energy_mJ_per_m2": {"r2SCAN": 462, "PBEsol": 440, "RPBE": 352, "LDA": 458}, "agreement": "The methods agree on the sign. They span 110, or 26% of their mean size.", "its_share_of_the_vector": 0.5, "steepest_slope_r2SCAN_GPa": 5.55, "curve_r2SCAN": {"share_of_the_vector": [0.1, 0.2, 0.3, 0.4, 0.5, 0.6, 0.7, 0.8, 0.9, 1.0], "energy_mJ_per_m2": [51.1, 174, 311, 418, 462, 438, 354, 244, 145, 105], "restoring_stress_GPa": [3.78, 5.5, 5.1, 3.16, 0.38, -2.28, -4.08, -4.43, -3.02, 0.0], "expansion_along_the_normal_ang": [0.01, 0.05, 0.09, 0.12, 0.14, 0.13, 0.1, 0.07, 0.04, 0.02], "shortest_distance_across_the_plane_ang": ["Zn–Cu 2.47", "Zn–Cu 2.46", "Zn–Cu 2.47", "Cu–Zn 2.51", "Cu–Cu 2.52", "Cu–Cu 2.48", "Cu–Cu 2.44", "Cu–Cu 2.42", "Cu–Cu 2.44", "Cu–Cu 2.50"]}, "at_the_highest_point_r2SCAN": {"on_the_coarser_mesh_mJ_per_m2": 465, "nearest_inequivalent_atoms": [{"element": "Cu", "height_ang": -5.21, "neighbours_ang": "8 Zn at 2.529, 2 Cu at 2.908, 2 Cu at 2.919, 2 Cu at 2.924", "bader_charge_e": -0.17}, {"element": "Cu", "height_ang": -3.16, "neighbours_ang": "2 Zn at 2.517, 6 Zn at 2.527, 2 Cu at 2.908, 2 Cu at 2.919, 2 Cu at 2.935", "bader_charge_e": -0.17}, {"element": "Zn", "height_ang": -3.14, "neighbours_ang": "6 Cu at 2.528, 2 Cu at 2.533, 2 Zn at 2.898, 2 Zn at 2.919, 2 Zn at 2.928", "bader_charge_e": 0.18}, {"element": "Zn", "height_ang": -1.11, "neighbours_ang": "2 Cu at 2.517, 4 Cu at 2.528, 1 Cu at 2.547, 1 Zn at 2.578, 2 Zn at 2.898, 2 Zn at 2.919", "bader_charge_e": 0.15}, {"element": "Cu", "height_ang": -1.07, "neighbours_ang": "1 Cu at 2.515, 4 Zn at 2.528, 2 Zn at 2.533, 1 Zn at 2.547, 2 Cu at 2.919, 2 Cu at 2.935", "bader_charge_e": -0.15}, {"element": "Zn", "height_ang": 3.18, "neighbours_ang": "6 Cu at 2.528, 2 Cu at 2.533, 2 Zn at 2.898, 2 Zn at 2.919, 2 Zn at 2.928", "bader_charge_e": 0.18}], "cell_ang": [[2.919, 0.0, 0.0], [0.0, 4.127, 0.0], [-0.73, 1.032, 22.839]], "atoms_ang": ["Cu 0.000 2.064 0.957", "Zn 1.459 4.127 0.956", "Cu 0.000 4.127 3.017", "Zn 1.459 2.064 3.021", "Cu 0.000 2.064 5.088", "Zn 1.459 4.127 5.077", "Cu 0.000 4.127 7.137", "Zn 1.459 2.064 7.154", "Cu 0.000 2.064 9.225", "Zn 1.459 4.127 9.189", "Cu 2.189 3.096 11.400", "Zn 0.730 1.032 11.436", "Cu 2.189 1.032 13.487", "Zn 0.730 3.096 13.470", "Cu 2.189 3.096 15.536", "Zn 0.730 1.032 15.548", "Cu 2.189 1.032 17.608", "Zn 0.730 3.096 17.604", "Cu 2.189 3.096 19.668", "Zn 0.730 1.032 19.668", "Cu 2.189 1.032 21.732", "Zn 0.730 3.096 21.732"]}}, "energy_at_the_straight_path's_end_mJ_per_m2": {"r2SCAN": 105, "PBEsol": 101, "RPBE": 84.0, "LDA": 108}, "perfect_crystal_r2SCAN": {"space_group": "Pm-3m (221)", "unstrained_cell_to_which_the_indices_refer": {"a_ang": 2.918, "b_ang": 2.918, "c_ang": 2.918, "alpha": 90.0, "beta": 90.0, "gamma": 90.0}, "bulk_modulus_at_fixed_shape_and_sites_GPa": 134, "atoms": [{"element": "Cu", "neighbours_ang": "8 Zn at 2.528, 6 Cu at 2.919", "bader_charge_e": -0.17}, {"element": "Zn", "neighbours_ang": "8 Cu at 2.528, 6 Zn at 2.919", "bader_charge_e": 0.17}]}, "run_times": ["r²SCAN relaxation of the perfect crystal, in the DFT code (2 atoms): 13 s on 8 vCPUs (AMD EPYC).", "a search of paths of slip on the learned potential PET-MAD (12 atoms): 24 s on 16 vCPUs (Intel Xeon).", "r²SCAN single points of the perfect crystal, in the DFT code (22 atoms): 790 s on 8 vCPUs (AMD EPYC 9755).", "r²SCAN relaxations and single points along a slip, in the DFT code, in which at least one calculation stopped for want of memory (22 atoms): 8,020 s on 16 vCPUs (AMD EPYC).", "r²SCAN relaxations and single points along a slip, in the DFT code (22 atoms): 57 s on one H100.", "PBEsol search for the perfect crystal's volume, in the DFT code (2 atoms): 5 s on 8 vCPUs (AMD EPYC).", "PBEsol single points on r²SCAN's structures, in the DFT code (22 atoms): 74 s on one H100.", "RPBE search for the perfect crystal's volume, in the DFT code (2 atoms): 7 s on 8 vCPUs (AMD EPYC).", "RPBE single points on r²SCAN's structures, in the DFT code (22 atoms): 60 s on one H100.", "LDA search for the perfect crystal's volume, in the DFT code (2 atoms): 4 s on 8 vCPUs (AMD EPYC).", "LDA single points on r²SCAN's structures, in the DFT code (22 atoms): 29 s on one H100."]}